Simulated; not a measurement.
{"property": "binding of a point defect to a dislocation", "host": "Ta", "host_structure": "bcc", "dislocation": "1/2⟨111⟩ 71° mixed dislocation", "burgers_vector": "1/2⟨111⟩, 2.84 Å long", "line": "⟨111⟩", "glide_plane": "{110}", "defect": "Mg in place of Ta", "series": ["Substitutes for Ta, and its vacancy, at the 1/2⟨111⟩ 71° mixed dislocation in Ta, by defect", "Mg in place of Ta at the dislocations of Ta, by dislocation", "Substitutional Mg at the 1/2⟨111⟩ 71° mixed dislocation in bcc elements, by host"], "definition": "The defect's energy in the perfect crystal less that at its best place found at the core, each over the same cell without it, so that a positive value means attraction. The defect is defined by the atoms added and removed, and may take any shape.", "cell": "A periodic cell of 414 atoms, 8.5 Å long along the line, has two straight dislocations of opposite sign. Each lies 19 Å from the nearest other, and the cell was strained to cancel its mean normal stresses across the line, which leaves shear stresses of up to 0.2 GPa. One dislocation takes the defect.", "method": "Plane-wave PAW DFT in our DFT code, at 0 K, with no vibrations or spin–orbit coupling. Every run has a cutoff of 330 eV (the middle of its fade, and below the program's default for many elements), with our DFT code's larger frozen core for Ta, and Gaussian smearing of 0.25 eV. PBEsol relaxed the structures, at its own lattice. The values in r²SCAN and RPBE are single points on those, scaled to each one's own volume. Each supercell's energy follows our DFT code's search for lower electronic states, magnetic ones included. The reference is a perfect supercell of 216 atoms with the same length along the line. Forces are under 0.02 eV/Å, with the atoms over 11 Å across the line from the defect held, on a 1×1×2 k-mesh that is shifted by a quarter step. Half-shifted meshes of 2×2×7 and 3×3×7 in the two cells, run from the same moments with no new search, change PBEsol's binding by -0.01 eV, which is added to each method's value. They also decide between places within 0.08 eV.", "search": "At the core the learned potential PET-MAD made 33 relaxations, from unlike sites and from random leaps. DFT relaxed 4 structures: the lowest of those and some sites picked for their strain or bonding. The perfect crystal was searched likewise, with 1 in DFT.", "known_errors": "This kind of calculation narrowly missed its check against measurements. r²SCAN gave 9 of 13 bindings within a factor of 1.5 (median error 18%), while H in Al, N in Fe, O in Ta and Ag in Al were 36 to 70% too weak. Differences between like cases had 13 of 16 signs right, but a median error of 53%, where 50% was allowed. That covers only the hosts Al, Fe, Ni, Cu, Ag, Ta and W. In a test with embedded-atom potentials, this cell bound a vacancy 14% more strongly in W and 15% more strongly in Fe than a cell over twice as wide. In 5 DFT repeats, a line at least half as long again changed the binding by 0.015 eV (3%) on average. In 11 random cases, a search twice as wide and from another seed changed none by over 0.03 eV (3%). On nine bindings in Al, Cu, Mo and W, eight of them in smaller cells, r²SCAN in VASP differed by 0.012 eV (2%) on average, and by at most 0.035 eV (9%). On 27 in Al, Nb and Ta it differed by 0.029 eV (4%) on average, and most for Fe, whose moments differed too: by 0.12 eV (14%) in Ta, and by 0.23 eV in Nb, where our DFT code found no binding. In 58 tests of r²SCAN, PBEsol and RPBE on small cells, these settings gave forces within 0.5% of those at 600 eV with the default cores.", "binding_energy_eV": {"PBEsol": 0.26, "RPBE": 0.26}, "by_place": {"about": "PBEsol's binding at each unlike place that it relaxed, on the relaxations' mesh, plus the finer meshes' change of the best place's binding. So the other rows can be 0.1 eV off.", "columns": ["x from the core's middle (Å)", "y", "the clean site's volume (% over the crystal's)", "nearest atoms", "binding (eV)"], "rows": [[-1.4, 1.9, 9.8, "13 Ta at 2.88–3.48 Å", 0.26], [1.2, -0.6, -4.3, "11 Ta at 2.64–3.17 Å", 0.13], [-1.2, -0.7, -4.4, "11 Ta at 2.63–3.18 Å", 0.12], [-2.6, -12.3, -0.2, "14 Ta at 2.87–3.30 Å", 0.0, "between the dislocations"]]}, "structures_in_PBEsol": {"about": "Of the main states. Atoms are given in Å from the guest, with z along the line, and at the core y normal to {110}. The crystal's nearest neighbours are 2.84 Å apart. A Löwdin charge depends on its basis, and suits only a comparison of the two places.", "clean_core": {"atoms_unlike_the_crystal's_by_common_neighbour_analysis_in_2.84_ang_of_line": {"other": 4}}, "at_the_core": {"ang_from_the_core's_middle": 2.4, "side": "away from the extra half-plane (stretched)", "clean_site's_Voronoi_volume_percent_over_the_crystal's": 9.8, "nearest_atoms": "13 Ta at 2.88–3.48 Å", "ang_off_its_site": 0.1, "host_atoms_that_moved_over_0.3_bonds": 0, "Lowdin_charge_e": 1.17, "moment_added_to_the_cell_muB": 0.0, "atoms": ["Mg 0.00 0.00 0.00", "Ta 1.50 2.29 -0.90", "Ta 0.21 -2.52 -1.40", "Ta -1.42 2.33 0.97", "Ta 0.00 -0.04 2.90", "Ta -0.09 -0.04 -2.93", "Ta 0.22 -2.55 1.47", "Ta -3.01 0.09 -1.10", "Ta -1.37 2.27 -1.91", "Ta -2.21 -2.34 0.55", "Ta 1.46 2.22 1.98", "Ta 3.09 -0.02 1.19", "Ta 3.05 -0.02 -1.67", "Ta -2.99 0.10 1.77", "Ta 2.59 -2.50 -0.34", "Ta -2.21 -2.37 -2.29"]}, "in_the_perfect_crystal": {"nearest_atoms": "14 Ta at 2.88–3.29 Å", "ang_off_its_site": 0.0, "host_atoms_that_moved_over_0.3_bonds": 0, "Lowdin_charge_e": 1.2, "moment_added_to_the_cell_muB": 0.0, "atoms": ["Mg 0.00 0.00 0.00", "Ta 0.00 0.00 2.88", "Ta 0.00 0.00 -2.88", "Ta -1.37 2.37 0.97", "Ta 1.37 -2.37 -0.97", "Ta -2.74 0.00 -0.97", "Ta 2.74 0.00 0.97", "Ta 1.38 2.37 -0.98", "Ta -1.38 -2.37 0.98", "Ta -1.34 -2.33 -1.89", "Ta 1.34 2.33 1.89", "Ta -1.34 2.33 -1.89", "Ta 1.34 -2.33 1.89", "Ta -2.69 0.00 1.90", "Ta 2.69 0.00 -1.90"]}}, "run_times": ["PBEsol relaxation of the host alone in the dipole's cell, with a search for lower electronic states, in our DFT code (414 atoms): 94 s on one H200.", "a search of a defect's sites and shapes, with the learned potential PET-MAD, 2 runs (216 to 414 atoms): 61 to 132 s each on 16 vCPUs (AMD EPYC).", "PBEsol relaxation of the defect in the dipole's cell, with a search for lower electronic states, in our DFT code, 4 runs (414 atoms): 86 to 89 s each on one H100.", "PBEsol single point of the host alone in the dipole's cell, on a finer mesh, in our DFT code (414 atoms): 33 s on one H200.", "PBEsol single point of the defect in the dipole's cell, on a finer mesh, in our DFT code (414 atoms): 29 s on one H100.", "r²SCAN single point of the defect in the dipole's cell, with a search for lower electronic states, in our DFT code (414 atoms): 132 s on one H100.", "r²SCAN single point of the host alone in the dipole's cell, with a search for lower electronic states, in our DFT code (414 atoms): 128 s on one H100.", "RPBE single point of the defect in the dipole's cell, with a search for lower electronic states, in our DFT code (414 atoms): 69 s on one H100.", "RPBE single point of the host alone in the dipole's cell, with a search for lower electronic states, in our DFT code (414 atoms): 69 s on one H200.", "PBEsol relaxation of the host alone in the perfect supercell, with a search for lower electronic states, in our DFT code (216 atoms): 680 s on 16 vCPUs (AMD EPYC).", "PBEsol relaxation of the defect in the perfect supercell, with a search for lower electronic states, in our DFT code (216 atoms): 2,168 s on 16 vCPUs (Intel Xeon).", "PBEsol single point of the host alone in the perfect supercell, on a finer mesh, in our DFT code (216 atoms): 20 s on one H200.", "PBEsol single point of the defect in the perfect supercell, on a finer mesh, in our DFT code (216 atoms): 19 s on one H100.", "r²SCAN single point of the defect in the perfect supercell, with a search for lower electronic states, in our DFT code (216 atoms): 39 s on one H100.", "r²SCAN single point of the host alone in the perfect supercell, with a search for lower electronic states, in our DFT code (216 atoms): 1,587 s on 16 vCPUs (AMD EPYC).", "RPBE single point of the defect in the perfect supercell, with a search for lower electronic states, in our DFT code (216 atoms): 26 s on one H100.", "RPBE single point of the host alone in the perfect supercell, with a search for lower electronic states, in our DFT code (216 atoms): 688 s on 16 vCPUs (AMD EPYC)."]}